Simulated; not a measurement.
{"material": "perovskite CaTiO₃ with 1 Hf for Ti in 8 formula units, stress-free", "wanted": "its energy against competing phases", "series": ["perovskite ATiO₃ with 1 Hf for Ti in 8 formula units, stress-free: A changes", "perovskite CaTiO₃ with 1 M for Ti in 8 formula units, stress-free: M changes", "perovskite CaTiO₃ with n times 1 Hf for Ti, with its cations in a quasi-random order, stress-free: the share changes"], "method": "Plane-wave PAW DFT in VASP 6.6.1 (a patched build, r10), at 0 K and without spin, in a neutral periodic cell, Ca₈Ti₇HfO₂₄. It has a cutoff of 600 eV, mostly the GW potentials, a correction for Pulay stress, and 8 k-points, moved a quarter of a step off Γ. The learned potential PET-MAD searched for distortions from 34 shaken starts, and PBEsol relaxed its lowest minimum. Each functional relaxed the atoms and the lattice itself, and went on downhill wherever a vibration at Γ was unstable, alone or with a strain, whose stiffness was taken from the learned potential. So only distortions with this cell's period were tried. PBEsol then relaxed the cell again from forms in which some or all of its oppositely polarised chains of octahedra were made parallel. None ended in another form of this phase that was clearly lower. Each other phase has its own search and relaxations, in a cell and on a k-mesh of its own. HSE06's energies are for the r²SCAN+rVV10 structures, as PBEsol's on a fine k-mesh plus the hybrid's change from it on a coarse one.", "definitions": "A formula unit is that of the undoped host, CaTiO₃, with its share of any added or missing atoms. Energies have no zero-point or thermal part, and no surfaces. A cell's framework is the bonds of the cations on Ti's sites, up to 1.3 times each one's mean length. The cell counts as its phase while it keeps most of the ideal framework's bonds, gains few others, and keeps roughly its shape, so it may be tilted, distorted, or rebuilt around a dopant. Coordinations are Hoppe's effective ones. Other compounds of these elements, which weren't tried, may lie lower.", "known_errors": ["These energies have no check against measurements for such oxides.", "In four cases, finer k-meshes moved these energies by up to 1.5 meV per formula unit (6% of that difference), and HSE06's by up to 4 meV (1% of that one).", "A doped cell is one arrangement, and not an average over them. So the arrangement, and the cell's shape, can decide the sign of a change, and of a trend with the share.", "The learned potential slightly favours polar forms. Of the first 135 cells that were searched again from another seed, two ended lower, by 1 and 4 meV per formula unit. "], "a_formula_unit_could_split_into": {"perovskite CaTiO₃": 0.875, "perovskite CaHfO₃": 0.125}, "its energy over the compounds into which it could split, in meV per formula unit": {"r²SCAN+rVV10": 36.2, "PBEsol": 34.7, "LDA": 38.9, "HSE06": 32.4, "methods_agree_on_the_sign": "yes"}, "each_phase_in_r²SCAN+rVV10": {"perovskite": {"space_group": "P1", "a_b_c_A": [3.824, 3.84, 3.837], "volume_per_formula_unit_A3": 56.34, "mean_bond_A_and_coordination": {"Ca": [2.458, 7.4], "Ti": [1.954, 5.9], "Hf": [2.049, 6.0]}, "framework's_bonds": {"ideal": 48, "lost": 0, "new": 0}, "largest_shift_from_an_ideal_site_A": 0.54, "HSE06_gap_eV": 4.08}, "perovskite CaTiO₃": {"space_group": "Pnma", "a_b_c_A": [3.813, 3.813, 3.802], "volume_per_formula_unit_A3": 55.25, "mean_bond_A_and_coordination": {"Ca": [2.462, 7.7], "Ti": [1.953, 6.0]}, "framework's_bonds": {"ideal": 24, "lost": 0, "new": 0}, "largest_shift_from_an_ideal_site_A": 0.44, "HSE06_gap_eV": 3.97}, "perovskite CaHfO₃": {"space_group": "Pnma", "a_b_c_A": [3.98, 3.98, 3.971], "volume_per_formula_unit_A3": 62.87, "mean_bond_A_and_coordination": {"Ca": [2.443, 6.4], "Hf": [2.079, 6.0]}, "framework's_bonds": {"ideal": 24, "lost": 0, "new": 0}, "largest_shift_from_an_ideal_site_A": 0.62, "HSE06_gap_eV": 6.17}}, "run_times": ["a search with the learned potential PET-MAD, 3 runs (20 to 40 atoms): 56 to 255 s each on 16 vCPUs (AMD EPYC, Intel Xeon).", "PBEsol relaxation in VASP, 4 runs (40 atoms): 313 to 1,017 s each on 32 vCPUs (AMD EPYC).", "PBEsol forces on displaced atoms in VASP, 13 runs (40 atoms): 1,329 to 2,197 s each on 32 vCPUs (AMD EPYC, Intel Xeon).", "r²SCAN+rVV10 relaxation in VASP (40 atoms): 660 s on 32 vCPUs (AMD EPYC).", "PBEsol permittivity and Born charges by perturbation theory in VASP, 2 runs (40 atoms): 1,331 to 1,719 s each on 32 vCPUs (AMD EPYC).", "r²SCAN+rVV10 forces on displaced atoms in VASP, 6 runs (40 atoms): 1,076 to 1,831 s each on 32 vCPUs (AMD EPYC, Intel Xeon).", "r²SCAN+rVV10 relaxation under constant forces in VASP, 6 runs (40 atoms): 1,266 to 2,642 s each on 32 vCPUs (AMD EPYC, Intel Xeon).", "PBEsol relaxation under constant forces in VASP, 3 runs (40 atoms): 163 to 1,248 s each on 32 vCPUs (AMD EPYC, Intel Xeon).", "LDA relaxation in VASP (40 atoms): 763 s on 32 vCPUs (AMD EPYC).", "LDA forces on displaced atoms in VASP, 4 runs (40 atoms): 688 to 1,775 s each on 32 vCPUs (AMD EPYC, Intel Xeon).", "LDA permittivity and Born charges by perturbation theory in VASP (40 atoms): 2,998 s on 32 vCPUs (Intel Xeon).", "LDA relaxation under constant forces in VASP, 3 runs (40 atoms): 277 to 1,300 s each on 32 vCPUs (AMD EPYC, Intel Xeon).", "r²SCAN+rVV10 levels on a fine mesh in VASP (40 atoms): 893 s on 32 vCPUs (AMD EPYC).", "PBEsol levels on a fine mesh in VASP, 2 runs (40 atoms): 526 to 542 s each on 32 vCPUs (AMD EPYC).", "LDA levels on a fine mesh in VASP (40 atoms): 432 s on 32 vCPUs (AMD EPYC).", "HSE06 single point in VASP, 3 runs (20 to 40 atoms): 391 to 1,407 s each on 32 vCPUs (AMD EPYC).", "dielectric-dependent hybrid single point in VASP (40 atoms): 1,006 s on 32 vCPUs (AMD EPYC).", "PBEsol relaxation in VASP, 4 runs (20 atoms): 103 to 194 s each on 16 vCPUs (AMD EPYC, Intel Xeon).", "PBEsol forces on displaced atoms in VASP, 4 runs (20 atoms): 459 to 638 s each on 16 vCPUs (AMD EPYC, Intel Xeon).", "r²SCAN+rVV10 relaxation in VASP, 2 runs (20 atoms): 630 to 703 s each on 16 vCPUs (AMD EPYC).", "PBEsol permittivity and Born charges by perturbation theory in VASP, 2 runs (20 atoms): 519 to 872 s each on 16 vCPUs (AMD EPYC).", "r²SCAN+rVV10 forces on displaced atoms in VASP, 5 runs (20 atoms): 498 to 1,066 s each on 16 vCPUs (AMD EPYC, Intel Xeon).", "LDA relaxation in VASP, 2 runs (20 atoms): 141 to 231 s each on 16 vCPUs (AMD EPYC).", "LDA forces on displaced atoms in VASP, 4 runs (20 atoms): 151 to 623 s each on 16 vCPUs (AMD EPYC).", "PBEsol levels on a fine mesh in VASP, 2 runs (20 atoms): 107 to 204 s each on 16 vCPUs (AMD EPYC, Intel Xeon)."]}